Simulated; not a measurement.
{"series": "Core-level shifts of N in quartz-type GeO₂", "what_changes": "its site, its partner and the charge", "about": "These values are gathered from the members' own records, and the series may have further members that aren't given here. A pair of members is compared in the methods that have both. The methods disagree on it if two put it in opposite orders, each by more than any stated margin, and it's otherwise too close to tell if one is within that margin. Signs are counted likewise. A percentage is null where the mean size is within the margin. Agreement between methods doesn't show that they're right.", "quantities": [{"quantity": "its N 1s shift, against the line of N_O(-1) in the same crystal, in eV", "methods_and_checks": ["Each is a ΔSCF shift in VASP, with a whole core hole, on r²SCAN's structure in a cell of 126 sites, and is positive for a higher binding energy. A small v is a vacancy. This method missed its lab check: r²SCAN's shifts of hosts' atoms were a mean 56% off those measured for the same bonds at surfaces, at interfaces and in films, mostly too large at charged defects and too small at neutral ones, and its shifts of guests were 89% off. That of Si–H in silicon had the wrong sign, and no metal's line was checked."], "members": [{"member": "N_O–H_i(0)", "note": "The N has 1 H at 1.02 Å and 2 Ge at 1.81 Å.", "r²SCAN": 2.67, "HSE06": 2.73, "PBEsol": 2.52}, {"member": "N_O–N_O(0)", "note": "The N has 1 N at 1.50 Å and 2 Ge at 1.85 to 1.86 Å.", "r²SCAN": 3.6, "HSE06": 3.7, "PBEsol": 3.5}, {"member": "N_O–P_Ge(0)", "note": "The N has 1 P at 1.54 Å and 1 Ge at 1.76 Å.", "r²SCAN": 1.36, "HSE06": 1.38, "PBEsol": 1.28}], "agreement": {"margin": 0.1, "all methods": {"on_each_member's_sign": {"agree": 3, "disagree": 0}, "on_each_pair's_order": {"agree": 3, "disagree": 0}}, "HSE06 against r²SCAN": {"on_each_member's_sign": {"agree": 3, "disagree": 0}, "on_each_pair's_order": {"agree": 3, "disagree": 0}, "mean_difference": 0.06, "mean_absolute_difference_as_percent_of_the_mean_size": 2.4, "mean_absolute_difference_in_changes_between_members_as_percent_of_their_mean_size": 3.6}, "PBEsol against r²SCAN": {"on_each_member's_sign": {"agree": 3, "disagree": 0}, "on_each_pair's_order": {"agree": 3, "disagree": 0}, "mean_difference": -0.11, "mean_absolute_difference_as_percent_of_the_mean_size": 4.3, "mean_absolute_difference_in_changes_between_members_as_percent_of_their_mean_size": 3.1}}}]}